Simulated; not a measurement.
{"material": "P4/nmm NdOCl(001) on I-43m Ca₄Al₆O₁₃(100)", "family": "junctions of semiconductors and insulators", "design": {"substrate": "Ca4Al6O13", "film": "NdOCl", "fit": 1}, "method": "One abrupt interface between two stoichiometric slabs in vacuum, at 0 K, with the film strained to the substrate. Indices are on the axes of each space group's standard setting. Each crystal was relaxed beforehand in r²SCAN+rVV10 in VASP. The learned potential PET-MAD ranked its faces and endings, and with D3 chose the arrangement, and but for magnetic metals and some other magnets set the film's thinning and inner displacements and each slab's far face, which DFT holds as they are. r²SCAN+rVV10 in our DFT code (PAW, 480 eV, dipole correction) relaxed up to 6 Å on each side of the interface, and the same atoms of each slab alone, for up to three pairs of endings. The values are those of the pair with the highest work of separation less the cost of its two cuts, which is the potential's less what the bare slabs gain in DFT. Band edges are those of the unstrained bulk crystals in HSE06, plus any spin–orbit shift from r²SCAN in VASP, lined up by the atoms' potentials in each slab's middle, and followed to the interface along any field there.", "check_against_measurements": {"summary": "The valence offsets were compared with published measurements on 103 pairs, whatever face was measured, and the conduction offsets on 40, many of them derived from measured gaps. They were 0.91 and 0.93 eV off (root mean square). Half of the valence offsets were within 0.38 eV, but 19 missed by over 1 eV, and the worst by 3.9 eV. Sorted afterwards, those with a face that is said to be made neutral by a partly filled plane, or with a warning of a field, did no better than predicting no change, and those with a gap of over 6 eV were about 1.2 eV off. The work and the dipole are unchecked. About a fifth of the library was added after this comparison: most of its magnets, ordered alloys and semimetals, every crystal of over 24 atoms, and those with Pr, Nd or a noble gas.", "properties": {"valence offset": {"bar": "missed, with a mean error in a change of 0.92 eV, against a bar of 0.35 and 1.76 for predicting no change", "least_change_taken_as_resolved": "0.95 eV"}, "conduction offset": {"bar": "missed, with a mean error in a change of 0.70 eV, against a bar of 0.35 and 1.42 for predicting no change", "least_change_taken_as_resolved": "0.95 eV"}}}, "warnings": ["The 4f electrons of Nd are held in the core, as for a trivalent atom, by pslibrary's PAW files with an added f projector that was set by agreement with VASP.", "In real NdOCl, 4f levels can lie inside this gap, which may then be narrower by half an eV or more, and neither code has them.", "Nothing tests how far the two crystals would react in time, or whether this interface could be grown. Other faces, endings or oxygen contents can give very different values."], "caution": "Some of these results are doubtful; see the notes after them.", "substrate": {"formula": "Ca4Al6O13", "space_group": "I-43m", "lattice_lengths_A": [8.784, 8.784, 8.784], "face": "(100)", "cells_in_the_ending": 1, "outer_planes_before_relaxing": "CaO, Al at 1.0 Å, CaO₃ at 1.9 Å, O₂ at 2.4 Å (the cut goes through a plane of Ca₂O₄, and leaves it partly filled, with CaO)", "on_the_relaxed_bare_face": "each element's outermost atom lies at a depth of 0.0 Å for O, 0.1 Å for Ca and 0.6 Å for Al", "hse06_gap_eV": 5.6, "r2scan_rvv10_gap_without_spin_orbit_coupling_eV": 4.43, "spin_orbit_coupling_included": false, "bare_ionisation_energy_eV": 6.26, "bare_electron_affinity_eV": 0.67}, "film": {"formula": "NdOCl", "space_group": "P4/nmm", "lattice_lengths_A": [4.031, 4.031, 6.765], "face": "(001)", "cells_in_the_ending": 1, "outer_planes_before_relaxing": "Cl, Nd at 1.3 Å, O₂ at 2.5 Å", "on_the_relaxed_bare_face": "each element's outermost atom lies at a depth of 0.0 Å for Cl, 1.4 Å for Nd and 2.7 Å for O", "note": "The lattice lengths are the unstrained crystal's, and the bare levels the strained film's.", "hse06_gap_eV": 5.94, "r2scan_rvv10_gap_without_spin_orbit_coupling_eV": 5.06, "spin_orbit_coupling_included": true, "bare_ionisation_energy_eV": 7.96, "bare_electron_affinity_eV": 2.02}, "fit": "5 cells of NdOCl(001) on 1 of Ca₄Al₆O₁₃(100), with [2-10] along [001], in 77.2 Å² and 205 atoms; the film is strained by −2.5% and −2.5% in the plane and +3.2% along its normal", "values": {"valence_offset_eV": -0.82, "conduction_offset_eV": -0.48, "work_of_separation_J_per_m2": 0.58, "shortest_distance_across_A": 2.35, "interface_dipole_eV": 0.88, "alignment": "staggered (type II), with the lower conduction edge in NdOCl and the higher valence edge in Ca₄Al₆O₁₃"}, "standard_errors": {}, "definitions": {"valence_offset_eV": "The film's valence edge less the substrate's.", "conduction_offset_eV": "The film's conduction edge less the substrate's.", "work_of_separation_J_per_m2": "The energy to part the interface into two relaxed slabs, with the film still strained.", "shortest_distance_across_A": "The shortest distance between an atom of the substrate and one of the film.", "interface_dipole_eV": "How far joining raises the film's levels against the substrate's, from where a common vacuum level puts them."}, "search": ["the learned potential PET-MAD, with D3's dispersion, relaxed 32 placings, and has a work of separation of 0.64 J/m² for this one", "Ca₄Al₆O₁₃ ends, before relaxing and in one cell of its face, in CaO, Al at 1.0 Å, CaO₃ at 1.9 Å, O₂ at 2.4 Å (the cut goes through a plane of Ca₂O₄, and leaves it partly filled, with CaO)", "NdOCl ends, before relaxing and in one cell of its face, in Cl, Nd at 1.3 Å, O₂ at 2.5 Å", "the potential has no spin, and was given La in place of Nd"], "other_endings": [], "bonding": "shortest distance across 2.35 Å (Nd–O, the film's atom first); contacts within 1.17 times their covalent radii and 0.7 Å of both atoms' shortest: Nd–O 1.3 per nm² at 2.35 Å, Cl–Al 1.3 per nm² at 2.40 Å, Cl–Ca 3.9 per nm² at 2.78–3.03 Å", "structure": {"cell_A": [[8.784, 0.0, 0.0], [0.0, 8.784, 0.0], [0.0, 0.0, 57.6]], "symbols": "O Ca Al Ca O O O O O Al Al Al Al O O O O O O O Ca Ca Al Al Ca Ca O O O O O O Al Al Al Al O O O O O O O Ca Ca Al Al Ca Ca O O O O O O Al Al Al Al O O O O O O O Ca Ca Al Al Ca Ca O O O O O O Al Al Al Al O O O O O O O Ca Ca Al Al Ca Ca O O O O O O Al Al Al Al O O O O O O Ca Al Ca O Cl Nd O O Nd Cl Cl Nd O O Nd Cl Cl Nd O O Nd Cl Cl Nd O O Nd Cl Cl Nd O O Nd Cl Cl Nd O O Nd Cl Cl Nd O O Nd Cl Cl Nd O O Nd Cl Cl Nd O O Nd Cl Cl Nd O O Nd Cl Cl Nd O O Nd Cl Cl Nd O O Nd Cl Cl Nd O O Nd Cl Cl Nd O O Nd Cl Cl Nd O O Nd Cl", "substrate_atoms": 115, "positions_from_the_learned_potential_A": [[0.8, 2.04, 6.86], [3.03, 1.89, 6.93], [0.29, 3.56, 7.43], [7.35, 1.17, 8.06], [4.99, 1.2, 7.95], [7.48, 3.46, 8.02], [1.29, 4.85, 7.86], [3.2, 3.09, 8.68], [5.71, 5.69, 8.52], [6.62, 4.37, 9.24], [4.61, 6.43, 9.53], [2.23, 4.42, 9.26], [4.48, 2.11, 9.37], [8.44, 0.33, 9.7], [3.15, 5.72, 10.03], [5.65, 3.17, 10.11], [3.62, 1.18, 10.6], [5.22, 7.58, 10.62], [1.28, 3.7, 10.56], [7.58, 5.14, 10.49], [7.53, 7.42, 10.72], [1.32, 1.42, 10.7], [0.0, 4.4, 11.52], [4.39, 8.78, 11.61], [2.99, 5.71, 12.38], [5.78, 3.04, 12.38], [0.77, 5.64, 12.5], [8.02, 3.18, 12.52], [3.18, 7.94, 12.56], [5.58, 0.81, 12.58], [7.55, 7.55, 12.97], [1.23, 1.23, 12.97], [2.2, 8.78, 13.75], [0.0, 2.2, 13.75], [6.59, 0.0, 13.75], [0.0, 6.59, 13.75], [4.39, 4.39, 13.75], [7.55, 1.23, 14.54], [1.23, 7.55, 14.54], [8.0, 5.62, 14.98], [0.79, 3.16, 14.98], [5.62, 8.0, 14.98], [3.16, 0.79, 14.98], [3.04, 3.04, 15.1], [5.74, 5.74, 15.1], [4.39, 0.0, 15.95], [0.0, 4.39, 15.95], [7.43, 1.35, 16.8], [1.35, 7.43, 16.8], [5.18, 1.23, 16.92], [3.6, 7.55, 16.92], [7.55, 3.6, 16.92], [1.23, 5.18, 16.92], [3.16, 3.16, 17.36], [5.62, 5.62, 17.36], [6.59, 4.39, 18.14], [4.39, 6.59, 18.14], [2.2, 4.39, 18.14], [4.39, 2.2, 18.14], [0.0, 0.0, 18.14], [3.16, 5.62, 18.93], [5.62, 3.16, 18.93], [3.6, 1.23, 19.37], [5.18, 7.55, 19.37], [1.23, 3.6, 19.37], [7.55, 5.18, 19.37], [7.43, 7.43, 19.49], [1.35, 1.35, 19.49], [0.0, 4.39, 20.34], [4.39, 0.0, 20.34], [3.04, 5.74, 21.19], [5.74, 3.04, 21.19], [0.79, 5.62, 21.31], [8.0, 3.16, 21.31], [3.16, 8.0, 21.31], [5.62, 0.79, 21.31], [7.55, 7.55, 21.75], [1.23, 1.23, 21.75], [2.2, 8.78, 22.54], [0.0, 2.2, 22.54], [6.59, 0.0, 22.54], [0.0, 6.59, 22.54], [4.39, 4.39, 22.54], [7.55, 1.23, 23.32], [1.23, 7.55, 23.32], [8.04, 5.68, 23.81], [0.8, 3.19, 23.75], [5.58, 7.92, 23.71], [3.17, 0.82, 23.72], [3.04, 3.03, 24.01], [5.81, 5.68, 23.91], [4.38, 8.76, 24.66], [0.04, 4.42, 24.74], [7.46, 1.49, 25.58], [1.21, 7.45, 25.59], [5.15, 1.24, 25.56], [3.55, 7.61, 25.71], [7.5, 3.75, 25.63], [1.26, 5.12, 25.78], [3.03, 3.03, 26.38], [5.5, 5.59, 26.21], [6.57, 4.39, 26.98], [4.12, 6.4, 26.77], [2.09, 4.36, 27.13], [4.4, 2.06, 26.9], [0.31, 0.39, 26.65], [3.02, 5.67, 27.8], [5.8, 2.92, 27.52], [3.95, 1.05, 28.26], [1.15, 3.52, 28.36], [7.44, 4.99, 28.34], [1.69, 1.31, 28.08], [8.44, 3.87, 29.14], [5.99, 1.51, 29.17], [7.84, 2.51, 30.03], [0.81, 7.6, 50.74], [3.45, 6.73, 49.26], [2.57, 8.48, 47.98], [1.69, 5.85, 47.98], [0.81, 7.61, 46.69], [3.44, 6.73, 45.28], [0.81, 7.6, 43.5], [3.44, 6.73, 42.14], [2.56, 8.48, 40.9], [1.68, 5.85, 40.9], [0.81, 7.6, 39.66], [3.44, 6.73, 38.3], [0.81, 7.6, 36.52], [3.45, 6.71, 35.15], [2.57, 8.48, 33.89], [1.69, 5.86, 33.85], [0.85, 7.63, 32.58], [3.46, 6.74, 31.09], [2.57, 4.09, 50.74], [5.21, 3.21, 49.26], [4.33, 4.97, 47.98], [3.45, 2.33, 47.98], [2.56, 4.09, 46.69], [5.2, 3.21, 45.28], [2.56, 4.09, 43.5], [5.2, 3.21, 42.14], [4.32, 4.97, 40.9], [3.44, 2.33, 40.9], [2.56, 4.09, 39.66], [5.2, 3.21, 38.3], [2.56, 4.09, 36.52], [5.22, 3.2, 35.09], [4.32, 4.96, 33.84], [3.43, 2.33, 33.85], [2.57, 4.1, 32.56], [5.01, 3.21, 31.12], [6.08, 5.85, 50.74], [8.72, 4.97, 49.26], [7.84, 6.73, 47.98], [6.96, 4.09, 47.98], [6.08, 5.85, 46.69], [8.71, 4.97, 45.28], [6.08, 5.85, 43.5], [8.71, 4.97, 42.14], [7.83, 6.73, 40.9], [6.95, 4.09, 40.9], [6.08, 5.85, 39.66], [8.71, 4.97, 38.3], [6.08, 5.85, 36.52], [8.7, 4.96, 35.08], [7.83, 6.73, 33.79], [6.95, 4.1, 33.76], [6.05, 5.85, 32.53], [0.09, 5.15, 31.1], [7.84, 2.33, 50.74], [1.69, 1.46, 49.26], [0.81, 3.21, 47.98], [8.72, 0.58, 47.98], [7.84, 2.34, 46.69], [1.69, 1.46, 45.28], [7.83, 2.33, 43.5], [1.69, 1.46, 42.14], [0.81, 3.21, 40.9], [8.71, 0.58, 40.9], [7.83, 2.33, 39.66], [1.69, 1.46, 38.3], [7.83, 2.33, 36.52], [1.66, 1.48, 35.12], [0.81, 3.22, 33.78], [8.72, 0.58, 33.8], [7.85, 2.34, 32.41], [1.79, 1.35, 31.08], [4.33, 0.58, 50.74], [6.96, 8.48, 49.26], [6.08, 1.46, 47.98], [5.2, 7.6, 47.98], [4.32, 0.58, 46.69], [6.96, 8.48, 45.28], [4.32, 0.58, 43.5], [6.96, 8.48, 42.14], [6.08, 1.46, 40.9], [5.2, 7.6, 40.9], [4.32, 0.58, 39.66], [6.96, 8.48, 38.3], [4.32, 0.58, 36.52], [6.97, 8.49, 35.09], [6.08, 1.44, 33.78], [5.2, 7.59, 33.85], [4.29, 0.55, 32.59], [6.88, 8.37, 31.02]], "relaxed_positions_A": [[0.8, 2.04, 6.86], [3.03, 1.89, 6.93], [0.29, 3.56, 7.43], [7.35, 1.17, 8.06], [4.99, 1.2, 7.95], [7.48, 3.46, 8.02], [1.29, 4.85, 7.86], [3.2, 3.09, 8.68], [5.71, 5.69, 8.52], [6.62, 4.37, 9.24], [4.61, 6.43, 9.53], [2.23, 4.42, 9.26], [4.48, 2.11, 9.37], [8.44, 0.33, 9.7], [3.15, 5.72, 10.03], [5.65, 3.17, 10.11], [3.62, 1.18, 10.6], [5.22, 7.58, 10.62], [1.28, 3.7, 10.56], [7.58, 5.14, 10.49], [7.53, 7.42, 10.72], [1.32, 1.42, 10.7], [0.0, 4.4, 11.52], [4.39, 8.78, 11.61], [2.99, 5.71, 12.38], [5.78, 3.04, 12.38], [0.77, 5.64, 12.5], [8.02, 3.18, 12.52], [3.18, 7.94, 12.56], [5.58, 0.81, 12.58], [7.55, 7.55, 12.97], [1.23, 1.23, 12.97], [2.2, 8.78, 13.75], [0.0, 2.2, 13.75], [6.59, 0.0, 13.75], [0.0, 6.59, 13.75], [4.39, 4.39, 13.75], [7.55, 1.23, 14.54], [1.23, 7.55, 14.54], [8.0, 5.62, 14.98], [0.79, 3.16, 14.98], [5.62, 8.0, 14.98], [3.16, 0.79, 14.98], [3.04, 3.04, 15.1], [5.74, 5.74, 15.1], [4.39, 0.0, 15.95], [0.0, 4.39, 15.95], [7.43, 1.35, 16.8], [1.35, 7.43, 16.8], [5.18, 1.23, 16.92], [3.6, 7.55, 16.92], [7.55, 3.6, 16.92], [1.23, 5.18, 16.92], [3.16, 3.16, 17.36], [5.62, 5.62, 17.36], [6.59, 4.39, 18.14], [4.39, 6.59, 18.14], [2.2, 4.39, 18.14], [4.39, 2.2, 18.14], [0.0, 0.0, 18.14], [3.16, 5.62, 18.93], [5.62, 3.16, 18.93], [3.6, 1.23, 19.37], [5.18, 7.55, 19.37], [1.23, 3.6, 19.37], [7.55, 5.18, 19.37], [7.43, 7.43, 19.49], [1.35, 1.35, 19.49], [0.0, 4.39, 20.34], [4.39, 0.0, 20.34], [3.04, 5.74, 21.19], [5.74, 3.04, 21.19], [0.79, 5.62, 21.31], [8.0, 3.16, 21.31], [3.16, 8.0, 21.31], [5.62, 0.79, 21.31], [7.55, 7.55, 21.75], [1.23, 1.23, 21.75], [2.2, 8.78, 22.54], [0.0, 2.2, 22.54], [6.59, 0.0, 22.54], [0.0, 6.59, 22.54], [4.39, 4.39, 22.54], [7.55, 1.23, 23.32], [1.23, 7.55, 23.32], [8.05, 5.68, 23.82], [0.8, 3.18, 23.76], [5.59, 7.92, 23.72], [3.17, 0.81, 23.73], [3.04, 3.03, 24.01], [5.81, 5.68, 23.89], [4.38, 8.76, 24.67], [0.05, 4.42, 24.75], [7.48, 1.48, 25.57], [1.19, 7.45, 25.58], [5.16, 1.24, 25.56], [3.54, 7.6, 25.71], [7.51, 3.74, 25.64], [1.27, 5.11, 25.78], [3.03, 3.01, 26.39], [5.52, 5.59, 26.2], [6.58, 4.4, 26.98], [4.11, 6.37, 26.75], [2.09, 4.34, 27.14], [4.42, 2.07, 26.91], [0.32, 0.39, 26.66], [3.06, 5.63, 27.82], [5.81, 2.93, 27.54], [3.99, 1.04, 28.26], [1.14, 3.5, 28.37], [7.46, 5.0, 28.33], [1.73, 1.31, 28.06], [8.44, 3.87, 29.15], [6.0, 1.52, 29.19], [7.81, 2.56, 30.1], [0.8, 7.61, 50.59], [3.44, 6.73, 49.11], [2.56, 8.49, 47.82], [1.68, 5.85, 47.83], [0.8, 7.61, 46.54], [3.44, 6.73, 45.12], [0.8, 7.61, 43.35], [3.43, 6.73, 41.98], [2.55, 8.49, 40.75], [1.68, 5.85, 40.75], [0.8, 7.61, 39.51], [3.44, 6.73, 38.14], [0.8, 7.61, 36.37], [3.44, 6.72, 35.06], [2.56, 8.49, 33.86], [1.68, 5.86, 33.81], [0.85, 7.63, 32.59], [3.46, 6.76, 31.15], [2.56, 4.1, 50.59], [5.2, 3.22, 49.11], [4.32, 4.97, 47.82], [3.44, 2.34, 47.83], [2.56, 4.1, 46.54], [5.19, 3.22, 45.12], [2.56, 4.09, 43.35], [5.19, 3.22, 41.98], [4.31, 4.97, 40.75], [3.43, 2.34, 40.75], [2.56, 4.1, 39.51], [5.19, 3.22, 38.14], [2.56, 4.09, 36.37], [5.21, 3.2, 34.99], [4.31, 4.97, 33.8], [3.42, 2.34, 33.81], [2.57, 4.11, 32.57], [4.96, 3.21, 31.13], [6.07, 5.85, 50.59], [8.71, 4.98, 49.11], [7.83, 6.73, 47.82], [6.95, 4.1, 47.83], [6.07, 5.85, 46.54], [8.71, 4.97, 45.12], [6.07, 5.85, 43.35], [8.7, 4.97, 41.98], [7.82, 6.73, 40.75], [6.95, 4.1, 40.75], [6.07, 5.85, 39.51], [8.71, 4.97, 38.14], [6.07, 5.85, 36.37], [8.69, 4.97, 34.98], [7.82, 6.73, 33.75], [6.94, 4.1, 33.71], [6.03, 5.86, 32.55], [0.12, 5.19, 31.1], [7.83, 2.34, 50.59], [1.68, 1.46, 49.11], [0.8, 3.22, 47.82], [8.71, 0.58, 47.83], [7.83, 2.34, 46.54], [1.68, 1.46, 45.12], [7.83, 2.34, 43.35], [1.68, 1.46, 41.98], [0.8, 3.22, 40.75], [8.7, 0.58, 40.75], [7.83, 2.34, 39.51], [1.68, 1.46, 38.14], [7.83, 2.34, 36.37], [1.65, 1.48, 35.02], [0.8, 3.23, 33.73], [8.71, 0.58, 33.75], [7.84, 2.34, 32.43], [1.79, 1.31, 31.09], [4.32, 0.58, 50.59], [6.95, 8.49, 49.11], [6.07, 1.46, 47.82], [5.2, 7.61, 47.83], [4.31, 0.58, 46.54], [6.95, 8.49, 45.12], [4.31, 0.58, 43.35], [6.95, 8.49, 41.98], [6.07, 1.46, 40.75], [5.19, 7.61, 40.75], [4.31, 0.58, 39.51], [6.95, 8.49, 38.14], [4.31, 0.58, 36.37], [6.96, 8.5, 34.99], [6.07, 1.45, 33.74], [5.19, 7.59, 33.82], [4.28, 0.55, 32.61], [6.83, 8.38, 31.07]], "largest_force_eV_per_A": 0.028}, "notes_on_the_results": {"warnings": ["Ca₄Al₆O₁₃'s bare levels, and so the dipole, are those of its partly filled plane, and may be far from a real surface's. So may the line-up, where the crystals hardly bond.", "In the slab of NdOCl, the elements' potentials have shifted from the bulk's by amounts that differ by 0.25 eV, and their mean places its edges.", "The joined cell has rearranged, moving an atom of Ca in Ca₄Al₆O₁₃ by 1.7 Å, and another search could end elsewhere.", "Alone, the slab of Ca₄Al₆O₁₃ has rearranged, moving an atom of Ca by 1.4 Å, much as in the joined cell. Its bare levels are that slab's, and the work is measured against it."]}, "run_times": ["structure search with the learned potential PET-MAD and D3 (205 atoms): 394 s on 16 vCPUs (Intel Xeon).", "r²SCAN+rVV10 potentials and edges of a bulk crystal in our DFT code, 2 runs (6 to 23 atoms): 5 to 21 s each on 16 vCPUs (AMD EPYC, Intel Xeon).", "HSE06 band edges of a bulk crystal in our DFT code (23 atoms): 90 s on 16 vCPUs (AMD EPYC).", "HSE06 band edges of a bulk crystal in our DFT code (6 atoms): 30 s on 16 vCPUs (Intel Xeon).", "r²SCAN+rVV10 relaxation of a slab in our DFT code, 3 runs (90 to 205 atoms): 95 to 584 s each on 16 vCPUs (Intel Xeon).", "r²SCAN+rVV10 single point of a slab in our DFT code (205 atoms): 229 s on 60 vCPUs (Intel Xeon).", "r²SCAN+rVV10 single point of a slab in our DFT code, 2 runs (90 to 115 atoms): 107 to 156 s each on 16 vCPUs (Intel Xeon)."]}